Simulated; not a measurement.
{"formula": "Ag3Rh(PO4)2", "space_group": "C2/m", "property": "phonon spectrum", "method": {"name": "harmonic phonons by finite displacements in r²SCAN", "program": "Our DFT code for the forces and phonopy 4.13 for the interpolation, with our own scripts for the force constants and sums", "known_error": "In our tests of r²SCAN, 11 of 136 crystals with a measured structure had an imaginary mode, and in 7 crystals whose lowest mode was at 20i to 73i cm⁻¹, VASP's lay within 9 cm⁻¹ of it."}, "notes": ["The force constants are from frozen waves at 6 distinct wavevectors, on a superlattice that is at least 10 Å across.", "The LO–TO splitting is from Born charges and ε∞ found by perturbation theory in our DFT code with r²SCAN.", "The optical frequencies at Γ are without the shift of the longitudinal modes.", "The zone's boundary is listed only where a wave doubles the cell.", "The dispersion's lines are in the reciprocal axes of the conventional cell, and run from Γ up to the wave that doubles the primitive cell. A point with * is interpolated, which is least sure for the lowest branches, and can make a real mode imaginary. At ζ = 0 the longitudinal modes have their shift for that direction. A mode with * that lies below the lowest calculated one may be the interpolation's own error.", "A negative frequency is an imaginary one.", "Wavevectors q are in the reciprocal axes of the conventional cell.", "The remaining notes are on the crystal's structure and ground state.", "r²SCAN puts Cu's and Ag's filled d levels too high, so such a compound's gap is typically 0.8 to 1.5 eV too narrow, and can close."], "caution": "Some of these results are doubtful; see the notes after them.", "values": {"has_imaginary_modes": true, "most_imaginary_frequency_cm-1": -79, "most_imaginary_at": "q = (0, 0, 1/2)", "highest_frequency_cm-1": 1120, "optical_frequencies_at_gamma_cm-1": [-67, -3, 46, 61, 65, 76, 80, 99, 116, 130, 168, 197, 208, 231, 242, 263, 294, 298, 322, 355, 405, 416, 433, 455, 469, 498, 512, 540, 540, 616, 634, 887, 911, 940, 942, 997, 1014, 1036, 1100], "highest_longitudinal_frequency_at_gamma_cm-1": 1111, "frequencies_at_zone_boundary_cm-1": {"q = (0, 0, 1/2)": [-79, 31, 33, 33, 54, 62, 73, 73, 84, 86, 118, 125, 129, 132, 193, 218, 233, 235, 255, 293, 300, 328, 357, 408, 418, 432, 455, 470, 498, 511, 540, 543, 619, 647, 887, 918, 939, 942, 993, 1026, 1088, 1106], "q = (1, 0, 0)": [-73, 12, 46, 49, 49, 59, 62, 92, 101, 102, 116, 154, 162, 181, 198, 210, 220, 228, 246, 275, 276, 333, 334, 383, 415, 430, 440, 482, 494, 518, 554, 560, 614, 650, 891, 924, 940, 946, 1011, 1031, 1053, 1103], "q = (1, 0, 1/2)": [-49, 12, 50, 51, 56, 57, 64, 83, 98, 109, 123, 131, 136, 174, 194, 203, 226, 232, 269, 272, 273, 333, 343, 370, 426, 430, 433, 481, 495, 518, 555, 560, 610, 654, 890, 920, 942, 946, 1003, 1042, 1047, 1105], "q = (1/2, 1/2, 0)": [-23, 37, 44, 51, 64, 65, 74, 83, 100, 106, 116, 151, 190, 195, 205, 206, 220, 241, 268, 273, 281, 316, 329, 368, 412, 426, 462, 488, 506, 515, 534, 567, 613, 632, 895, 914, 936, 978, 1001, 1030, 1043, 1101], "q = (1/2, 1/2, 1/2)": [17, 20, 49, 52, 57, 67, 73, 93, 102, 106, 115, 152, 173, 174, 220, 224, 225, 248, 257, 266, 277, 312, 329, 368, 420, 423, 459, 488, 502, 520, 535, 565, 618, 628, 895, 916, 936, 981, 1003, 1010, 1048, 1108]}, "dispersion_cm-1": {"(ζ, 0, 0)": {"ζ = 0": [-67, -3, 0, 0, 0, 46, 65, 67, 77, 80, 99, 116, 133, 168, 197, 208, 231, 242, 268, 294, 298, 339, 355, 409, 416, 434, 455, 469, 497, 512, 540, 560, 616, 635, 887, 926, 940, 942, 1014, 1022, 1090, 1100], "ζ = 1/2*": [-82, 24, 24, 34, 48, 61, 65, 69, 82, 100, 111, 133, 133, 164, 201, 206, 231, 244, 268, 275, 293, 319, 368, 377, 421, 436, 444, 477, 489, 520, 540, 565, 624, 638, 889, 923, 939, 944, 1012, 1027, 1064, 1111], "ζ = 1": [-73, 12, 46, 49, 49, 59, 62, 92, 101, 102, 116, 154, 162, 181, 198, 210, 220, 228, 246, 275, 276, 333, 334, 383, 415, 430, 440, 482, 494, 518, 554, 560, 614, 650, 891, 924, 940, 946, 1011, 1031, 1053, 1103]}, "(0, ζ, 0)": {"ζ = 0": [-67, 0, 0, 0, 30, 46, 61, 65, 76, 94, 99, 120, 130, 168, 197, 208, 231, 242, 263, 298, 322, 330, 355, 405, 416, 433, 466, 469, 497, 516, 540, 540, 616, 634, 911, 940, 942, 997, 1007, 1014, 1036, 1100], "ζ = 1/2*": [-9, 25, 35, 49, 63, 71, 72, 84, 89, 112, 118, 164, 181, 191, 205, 211, 231, 245, 260, 261, 298, 302, 337, 361, 415, 427, 463, 481, 507, 518, 544, 555, 620, 626, 895, 911, 936, 994, 1006, 1024, 1051, 1085], "ζ = 1": [-73, 12, 46, 49, 49, 59, 62, 92, 101, 102, 116, 154, 162, 181, 198, 210, 220, 228, 246, 275, 276, 333, 334, 383, 415, 430, 440, 482, 494, 518, 554, 560, 614, 650, 891, 924, 940, 946, 1011, 1031, 1053, 1103]}, "(0, 0, ζ)": {"ζ = 0": [-67, -3, 0, 0, 0, 46, 62, 65, 80, 87, 99, 116, 130, 184, 197, 208, 231, 242, 269, 294, 298, 327, 355, 408, 416, 433, 455, 469, 497, 512, 540, 540, 616, 649, 887, 918, 940, 942, 1002, 1014, 1096, 1100], "ζ = 1/4*": [-74, 19, 23, 30, 50, 52, 63, 66, 84, 91, 97, 122, 126, 164, 201, 207, 233, 240, 261, 293, 299, 328, 356, 408, 417, 433, 455, 470, 498, 511, 540, 542, 618, 648, 887, 918, 940, 942, 996, 1021, 1091, 1104], "ζ = 1/2": [-79, 31, 33, 33, 54, 62, 73, 73, 84, 86, 118, 125, 129, 132, 193, 218, 233, 235, 255, 293, 300, 328, 357, 408, 418, 432, 455, 470, 498, 511, 540, 543, 619, 647, 887, 918, 939, 942, 993, 1026, 1088, 1106]}}, "density_of_states": {"bin_width_cm-1": 100, "percent_of_modes": [20, 13, 15, 7, 11, 9, 5, 0, 2, 8, 8, 2], "percent_imaginary": 2.0}, "mean_frequency_cm-1": null, "zero_point_energy_meV_per_atom": null, "vibrational_entropy_J_per_K_mol_atoms": null, "isochoric_heat_capacity_J_per_K_mol_atoms": null}, "structure": {"cell": {"a": 8.481, "b": 5.378, "c": 7.307, "beta": 93.42}, "sites": [["Ag", "2a", 0, 0, 0], ["Ag", "4i", 0.3262, 0, 0.826], ["Rh", "2c", 0, 0, 0.5], ["P", "4i", 0.3409, 0, 0.3074], ["O", "4i", 0.238, 0, 0.4714], ["O", "4i", 0.2447, 0, 0.1229], ["O", "8j", 0.0481, 0.2673, 0.6936]], "relaxed_in": "r²SCAN", "starting_structure": "a guess, made by putting other elements into another crystal's structure, and relaxing or resizing it with learned potentials"}, "ground_state": {"method": "r²SCAN", "program": "our DFT code", "energy_above_hull_meV_per_atom": 2, "magnetic_order": "none"}, "notes_on_the_results": {"notes": ["There are imaginary modes at 5 of the 6 wavevectors that were calculated. The lowest calculated mode is 79i cm⁻¹ at q = (0, 0, 1/2). It has 91% of its kinetic energy on O. O moves furthest. So the crystal would distort at 0 K, unless zero-point motion prevents it. Heat can make such a structure stable, which harmonic phonons can't show.", "The sums over the modes don't count as values, since they need every mode to be real. With every imaginary mode, which is 2.0% of all, taken as a real one of the same size, the sums over the zone give a mean frequency of 405 cm⁻¹, a zero-point energy of 75.3 meV per atom, and at 298 K an entropy of 24.1 and a heat capacity of 17.9 J/(K·mol of atoms). The lowest gap in the spectrum runs from 525 to 534 cm⁻¹."]}, "run_times": {"this_property": ["Our DFT code, r²SCAN single point (14 atoms, 144 k-points): 43 s on 4 vCPUs (Intel Xeon).", "Our DFT code, r²SCAN single point, 117 runs: from 7 s (14 atoms, 144 k-points) to 54 s (28 atoms, 72 k-points) on 16 vCPUs, summing to 51 min.", "Our DFT code, r²SCAN DFPT permittivity and Born charges with their ground state (14 atoms, 96 k-points, further k-points of its own for the field's response): 30 s on 16 vCPUs (Intel Xeon).", "phonopy, phonon spectrum and thermal properties from given force constants (14 atoms): 5 s on 4 vCPUs (AMD EPYC).", "phonopy, phonon density of states from given force constants (14 atoms): 3 s on 4 vCPUs (AMD EPYC).", "phonopy, phonon dispersion from given force constants (14 atoms): 1 s on 4 vCPUs (AMD EPYC).", "Together these used 14 vCPU-hours."]}}